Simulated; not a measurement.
{"property": "nucleation of a metal on a surface: a small cluster, flat against heaped", "metal": "Mo", "atoms": 5, "substrate": "TiN(111), with a full layer of O in the places of the next N, and H on one O in three", "series": ["Mo clusters on TiN(111), with a full layer of O in the places of the next N, and H on one O in three, by the number of atoms", "Clusters of 5 atoms on TiN(111), with a full layer of O in the places of the next N, and H on one O in three, by the metal", "Clusters of 5 Mo atoms, by the substrate"], "slab": "The slab was cut from the bulk crystal, with 7 atomic layers, of which 4 are Ti. The lowest 3 are held at the bulk's places. A held layer of O covers its back. Its cell has 112 atoms. The full, ordered layer is an idealised ending.", "method": "Plane-wave PAW DFT, with a dipole correction, a 3×3 k-mesh and 0.15 eV of Gaussian smearing, from which the energies are extrapolated to none. r²SCAN+rVV10 (cutoff 570 eV) chose the structures. RPBE (510 eV) and PBEsol (510 eV) relaxed those again wherever they give a value, with no wider search. All are on r²SCAN+rVV10's lattice. In the DFT code each final energy had a search for lower electronic states with collinear spins, which doesn't try every magnetic order. There is no spin–orbit, zero-point or thermal term, and no vibrations were calculated. The free atom is in each method's lowest state, which needn't be the real atom's.", "search": "The learned potentials PET-MAD-S v1.6.0 and PET-OMat-S v1.0.0 (with D3) and a third one relaxed 510 random, grown and altered starts, and any that split or came within 4.3 Å of its periodic image was dropped. r²SCAN+rVV10 at 450 eV on a 2×2 k-mesh shifted off Γ began to relax 21 of their low structures, and went on with 9, of which 4 had the full settings. A potential also chose some of the relaxations' steps, but every structure here ends on DFT's own forces (at most 0.06 eV/Å, or 0.08 in the other relaxed methods).", "definitions": "A cluster is heaped if an atom sits on top of others, or stands over 1.2 Å above one and clearly further from the slab, so an upright one counts. Any other is called flat, and can be tilted, puckered or even three-dimensional. Either may be a saddle. One under which a bond of the slab has parted counts apart, as reacted. Reactions, alloying and defects weren't searched for. But for their difference, the energies are of the lower of flat and heaped, and a positive binding is a gain.", "known_errors": "This method missed our own marks against measurements. In r²SCAN+rVV10, dimers' binding on metals had a median error of 47% (0.09 eV; always guessing the measured median gives 34%), too strong in 6 of 14, with the right sign in 10 of 11 changes over 0.1 eV. Lone atoms' binding, nearly all on metals, had a median error of 26% (0.53 eV; always guessing the measured median gives 15%), too strong in 21 of 26, with the right sign in 48 of 62 changes over 0.1 eV. Whether the flat cluster of six is the lower gave the observed wetting in 50 of 59 pairs, and wrongly said 'wets' in 9 and 'does not wet' in 0, while guessing that metals alone are wetted gets 50. No nitride, silica or passivated face was among these. A search of twice the effort from another seed, on 25 random pairs of this sort, ended over 0.1 eV lower for 8 of 129 structures and as much higher for 1 (by at most 1.2 eV, or 11% of that one's binding against free atoms). It found 6 forms that the first hadn't, and missed 3. With a denser mesh (and a metal one layer thicker) or a wider sheet, the binding per atom of 12 clusters of four against free atoms moved by at most 0.09 eV (2%). Heaped less flat moved by at most 0.11 eV (10% of its mean size), but for one case whose new search missed the lowest heap, by 2.0 eV.", "doubts": ["Some of these results are doubtful; see the notes after them."], "energies_eV": {"heaped less flat, for the whole cluster (positive if flat is lower)": {"r²SCAN+rVV10": -1.18, "RPBE": -1.59, "PBEsol": -1.41}, "binding per atom, against lone adatoms": {"r²SCAN+rVV10": 1.86, "RPBE": 1.89, "PBEsol": 1.69}, "binding of the last atom, against a lone adatom": {"r²SCAN+rVV10": 2.84, "RPBE": 3.05, "PBEsol": 3.14}, "energy per atom over the bulk metal": {"r²SCAN+rVV10": 2.88, "RPBE": 2.6, "PBEsol": 2.86}, "binding per atom, against free atoms": {"r²SCAN+rVV10": 3.11, "RPBE": 3.05, "PBEsol": 4.26}, "binding against two clusters, of 3 and 2 atoms": {"r²SCAN+rVV10": 3.47, "RPBE": 3.32, "PBEsol": 4.07}}, "agreement_on_the_sign": {"heaped less flat, for the whole cluster (positive if flat is lower)": "all 3 methods agree", "binding per atom, against lone adatoms": "all 3 methods agree"}, "reacted_over_the_lowest_intact_in_r²SCAN+rVV10_eV": -1.88, "structures_in_r²SCAN+rVV10": {"surface_cell_ang": [[10.35, 0.0], [-5.17, 8.96]], "flat": {"shape": "planar", "raised_atoms": 0, "distances_between_neighbours_ang": [2.12, 2.12, 2.35, 2.35, 2.75, 2.75, 3.1], "each_atom's_nearest_in_the_slab_ang": ["O 2.12, H 2.41", "O 2.07", "O 2.06", "O 2.07", "O 2.06"], "heights_over_the_clean_slab's_highest_atom_but_H_ang": [2.17, 2.03, 1.96, 2.03, 1.96], "largest_move_of_a_slab_atom_but_H_ang": 0.53, "bader_charge_e": 1.64, "atoms'_Hirshfeld_moments_muB": [0.0, -0.8, -0.8, 0.8, 0.8], "moment_of_the_cell_muB": 0.0, "work_function_eV": 4.11, "binding_within_the_cluster_lifted_off_and_frozen_eV": 9.08, "binding_of_that_frozen_cluster_to_the_slab_eV": 5.3, "distance_to_its_periodic_image_ang": 5.8, "atoms_from_its_middle_ang": ["Mo -0.36 0.62 0.14", "Mo -2.73 -0.77 0.00", "Mo 1.87 -0.14 -0.07", "Mo 2.03 1.98 0.00", "Mo -0.82 -1.68 -0.07"], "nearest_slab_atoms_ang": ["O -0.57 -2.06 -2.08", "O 2.07 -0.54 -2.08", "O 2.03 2.46 -2.01", "O -3.15 -0.53 -2.01", "O -0.80 1.39 -1.78", "H -1.27 2.19 -1.44", "H 4.37 1.04 -1.07", "H -3.08 -3.27 -1.07"]}, "heaped": {"shape": "three-dimensional", "raised_atoms": 2, "distances_between_neighbours_ang": [2.29, 2.29, 2.33, 2.33, 2.4, 2.48, 2.59, 2.79, 2.88], "each_atom's_nearest_in_the_slab_ang": ["O 2.10", "H 3.82", "O 2.13", "O 2.22, O 2.23, H 2.33, O 2.55", "H 2.32"], "heights_over_the_clean_slab's_highest_atom_but_H_ang": [2.01, 3.69, 1.77, 1.54, 3.21], "largest_move_of_a_slab_atom_but_H_ang": 0.2, "bader_charge_e": 1.5, "atoms'_Hirshfeld_moments_muB": [-0.9, -0.1, 0.7, 0.0, 0.4], "moment_of_the_cell_muB": 0.2, "work_function_eV": 3.33, "binding_within_the_cluster_lifted_off_and_frozen_eV": 10.72, "binding_of_that_frozen_cluster_to_the_slab_eV": 4.84, "distance_to_its_periodic_image_ang": 7.6, "atoms_from_its_middle_ang": ["Mo 1.55 0.15 -0.44", "Mo -0.73 -0.38 1.24", "Mo 0.15 -1.70 -0.67", "Mo -1.20 0.28 -0.90", "Mo 0.23 1.65 0.77"], "nearest_slab_atoms_ang": ["O 2.28 0.58 -2.36", "O -0.38 -0.93 -2.59", "O -2.80 0.58 -2.41", "H -0.05 2.23 -1.46", "O -0.31 2.11 -2.44", "H 2.49 -2.47 -1.47", "O -0.29 -3.79 -2.47", "O 2.29 -2.39 -2.42", "H -2.82 -2.26 -1.49", "Ti 0.51 -2.43 -3.68", "Ti -2.07 -0.86 -3.69", "Ti 0.61 0.58 -3.64", "Ti -2.11 2.12 -3.59"]}, "reacted": {"shape": "three-dimensional", "distances_between_neighbours_ang": [2.16, 2.16, 2.4, 2.44, 2.51, 2.55, 2.66, 2.82, 2.87], "each_atom's_nearest_in_the_slab_ang": ["O 2.13", "O 2.03", "H 1.83, O 2.18, O 2.24, O 2.24", "O 3.18, H 3.37, H 3.37", "H 1.95"], "heights_over_the_clean_slab's_highest_atom_but_H_ang": [1.71, 1.92, 1.44, 3.09, 3.72], "slab_bonds_parted": {"H–O": 1}, "largest_move_of_a_slab_atom_but_H_ang": 0.2, "bader_charge_e": 2.31, "atoms'_Hirshfeld_moments_muB": [0.5, -0.5, -0.1, 0.2, 0.0], "moment_of_the_cell_muB": 0.1, "work_function_eV": 3.27, "distance_to_its_periodic_image_ang": 7.5, "atoms_from_its_middle_ang": ["Mo -1.66 -0.51 -0.66", "Mo -0.64 1.39 -0.46", "Mo 0.79 -1.00 -0.94", "Mo 1.43 0.84 0.71", "Mo 0.08 -0.72 1.34"], "nearest_slab_atoms_ang": ["H 0.35 -2.32 0.25", "O -0.75 2.01 -2.39", "O -0.74 -1.08 -2.50", "O 1.80 0.35 -2.40", "O 1.77 -2.45 -2.33", "O -3.21 0.36 -2.35", "Ti -2.51 -1.08 -3.59", "Ti 0.14 0.48 -3.59", "Ti 0.11 -2.63 -3.55", "O -3.30 -2.53 -2.46", "Ti 2.66 -1.07 -3.56", "H 1.86 3.43 -1.40"]}}, "lone_adatom": {"binding_against_the_free_atom_eV": {"r²SCAN+rVV10": 1.26, "RPBE": 1.15, "PBEsol": 2.57}, "in_r²SCAN+rVV10": {"each_atom's_nearest_in_the_slab_ang": ["O 2.01, O 2.02, O 2.09"], "heights_over_the_clean_slab's_highest_atom_but_H_ang": [0.78], "largest_move_of_a_slab_atom_but_H_ang": 0.86, "bader_charge_e": 0.85, "atoms'_Hirshfeld_moments_muB": [1.0], "moment_of_the_cell_muB": 1.0, "work_function_eV": 3.11}}, "free_atom's_unpaired_electrons": {"r²SCAN+rVV10": 6.0, "RPBE": 6.0, "PBEsol": 6.0}, "bulk_metal_cohesive_energy_eV": {"r²SCAN+rVV10": 5.99, "RPBE": 5.65, "PBEsol": 7.12}, "clean_slab_in_r²SCAN+rVV10": {"work_function_eV": 3.55}, "other_runs": "Those of the lone adatom, the clean slab and the other references are in this pair's record of two atoms, and each smaller cluster's in its own.", "notes_on_the_results": {"doubts": ["With 1, 3, 4 and 5 Mo a reacted structure lies lower in r²SCAN+rVV10, so the intact ones that the energies use are only metastable."]}, "run_times": ["relaxations with a learned potential, and not DFT, 5 runs (117 atoms): 1 to 29 s each on one shared H100.", "search for a cluster's structures on the learned potential PET-MAD-S v1.6.0 (117 atoms): 1,068 s on 8 vCPUs (AMD EPYC).", "search for a cluster's structures on the learned potential PET-OMat-S v1.0.0 (117 atoms): 651 s on 8 vCPUs (AMD EPYC).", "r²SCAN+rVV10 points of a first look at a cluster, in the DFT code, 11 runs (117 atoms): 149 to 567 s each on 16 vCPUs (AMD EPYC, Intel Xeon, Intel Xeon 6975P-C).", "r²SCAN+rVV10 points of a first look at a cluster (first steps chosen on PET-OMat-S v1.0.0, corrected to them), in the DFT code, 5 runs (117 atoms): 159 to 762 s each on 16 vCPUs (AMD EPYC, AMD EPYC 9755, Intel Xeon).", "r²SCAN+rVV10 points of a first look at a cluster (first steps chosen on PET-MAD-S v1.6.0, corrected to them), in the DFT code, 5 runs (117 atoms): 230 to 615 s each on 16 vCPUs (AMD EPYC, AMD EPYC 9755, Intel Xeon, Intel Xeon 6975P-C).", "r²SCAN+rVV10 points that relax a cluster (first steps chosen on PET-MAD-S v1.6.0, corrected to them), in the DFT code, 5 runs (117 atoms): 278 to 1,245 s each on 16 vCPUs (AMD EPYC, Intel Xeon, Intel Xeon 6975P-C).", "r²SCAN+rVV10 points that relax a cluster, in the DFT code (117 atoms): 1,628 s on 16 vCPUs (AMD EPYC).", "r²SCAN+rVV10 points that relax a cluster, with the search for lower states (first steps chosen on PET-MAD-S v1.6.0, corrected to them), in the DFT code, 3 runs (117 atoms): 1,185 to 2,370 s each on 32 vCPUs (AMD EPYC 9755).", "r²SCAN+rVV10 points that relax a cluster, with the search for lower states, in the DFT code (117 atoms): 2,506 s on 32 vCPUs (AMD EPYC 9755).", "RPBE points that relax a cluster, with the search for lower states (first steps chosen on PET-MAD-S v1.6.0, corrected to them), in the DFT code, 2 runs (117 atoms): 820 to 971 s each on 32 vCPUs (AMD EPYC 9755, Intel Xeon).", "PBEsol points that relax a cluster, with the search for lower states (first steps chosen on PET-MAD-S v1.6.0, corrected to them), in the DFT code, 2 runs (117 atoms): 1,024 to 1,171 s each on 32 vCPUs (AMD EPYC 9755, Intel Xeon).", "r²SCAN+rVV10 single points of a cluster lifted off its slab, with the search for lower states, in the DFT code, 2 runs (5 atoms): 454 to 665 s each on 8 vCPUs (AMD EPYC, Intel Xeon)."]}